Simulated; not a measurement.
{"material": "Fm-3m Co₂MnAl(100) on I-42m Cu₂ZnGeSe₄(001)", "family": "metals on semiconductors and insulators", "design": {"substrate": "Cu2ZnGeSe4", "film": "Co2MnAl", "fit": 1}, "method": "One abrupt interface between two stoichiometric slabs in vacuum, at 0 K, with the film strained to the substrate. Indices are on the axes of each space group's standard setting. Each crystal was relaxed beforehand in r²SCAN+rVV10 in VASP. The learned potential PET-MAD ranked its faces and endings, and with D3 chose the arrangement, and but for magnetic metals and some other magnets set the film's thinning and inner displacements and each slab's far face, which DFT holds as they are. r²SCAN+rVV10 in our DFT code (PAW, 480 eV, dipole correction) relaxed up to 6 Å on each side of the interface, and the same atoms of each slab alone, for up to three pairs of endings. The values are those of the pair with the highest work of separation less the cost of its two cuts, which is the potential's less what the bare slabs gain in DFT. Band edges are those of the unstrained bulk crystals in HSE06, plus any spin–orbit shift from r²SCAN in VASP, lined up by the atoms' potentials in each slab's middle, and followed to the interface along any field there.", "check_against_measurements": {"summary": "The barriers were compared with published measurements on 249 pairs, whatever face was measured and with a pair's two barriers related by its measured gap, and were 0.45 eV off for electrons and 0.53 for holes (root mean square), with the largest misses on wide gaps. Their differences between two substrates under one metal beat predicting none, though for electrons only narrowly without the gaps of over 5 eV, but those between two metals on one substrate didn't: they were 0.44 eV off against 0.38, though 70% of those measured at 0.2 eV or more had the right sign. The works were compared with those of 62 pairs, mostly from liquid drops on ceramics or glass and then raised by 28% (the median by which the solid metals' calculated surface energies exceed their liquids' measured surface tensions), and were 0.76 J/m² too high on average, most of all on nitrides, SiC and diamond, and their differences were worse than predicting none (1.04 against 0.54 J/m²). The dipole is unchecked. Where two metals' barriers were calculated to differ by 0.65 eV or more, the measured difference was typically a third of that, so a ranking of metals is the calculation's, and may not hold in real contacts. The 25 electron barriers that were calculated at 0.6 eV or less, with 1.5 eV or more for holes, were 0.5 eV too low on average. About a fifth of the library was added after this comparison: most of its magnets, ordered alloys and semimetals, every crystal of over 24 atoms, and those with Pr, Nd or a noble gas. Eleven electron barriers with those metals, seven of them Cr's, were then 0.77 eV off, or 0.43 without Cr on BN, which was 2.2 eV too low. Three more were stopped unfinished.", "properties": {"electron barrier": {"bar": "missed, with an error in a change of substrate of 0.63 eV, against a bar of 0.40 and 1.31 for predicting no change", "least_change_taken_as_resolved": "0.65 eV"}, "hole barrier": {"bar": "missed, with an error in a change of substrate of 0.80 eV, against a bar of 0.40 and 1.71 for predicting no change", "least_change_taken_as_resolved": "0.8 eV"}}, "failed": {"a barrier's change between two metals on one substrate": "an error of 0.44 eV, against a bar of 0.40 and 0.38 for predicting no change", "work of separation": "an error in a change of 1.04 J/m², against a bar of 0.45 and 0.54 for predicting no change"}}, "warnings": ["r²SCAN often makes a magnetic metal's moments too large, as it may Co₂MnAl's.", "Nothing tests how far the two crystals would react in time, or whether this interface could be grown. Other faces, endings or oxygen contents can give very different values."], "caution": "Some of these results are doubtful; see the notes after them.", "substrate": {"formula": "Cu2ZnGeSe4", "space_group": "I-42m", "lattice_lengths_A": [5.562, 5.562, 11.136], "face": "(001)", "cells_in_the_ending": 1, "outer_planes_before_relaxing": "Cu, Se₂ at 1.3 Å, ZnGe at 2.8 Å (the cut goes through a plane of Cu₂, and leaves it partly filled, with Cu)", "on_the_relaxed_bare_face": "each element's outermost atom lies at a depth of 0.0 Å for Cu, 0.2 Å for Se, 1.6 Å for Zn and 1.7 Å for Ge", "hse06_gap_eV": 0.8, "r2scan_rvv10_gap_without_spin_orbit_coupling_eV": 0.11, "spin_orbit_coupling_included": true, "bare_ionisation_energy_eV": 5.18, "bare_electron_affinity_eV": 4.38}, "film": {"formula": "Co2MnAl", "space_group": "Fm-3m", "lattice_lengths_A": [5.646, 5.646, 5.646], "face": "(100)", "cells_in_the_ending": 1, "outer_planes_before_relaxing": "Co₂, MnAl at 1.4 Å, Co₂ at 2.8 Å", "on_the_relaxed_bare_face": "each element's outermost atom lies at a depth of 0.0 Å for Co, 1.6 Å for Al and 1.6 Å for Mn", "note": "The lattice lengths are the unstrained crystal's, and the bare levels the strained film's.", "bare_work_function_eV": 4.35}, "fit": "2 cells of Co₂MnAl(100) on 1 of Cu₂ZnGeSe₄(001), with [010] along [100], in 30.9 Å² and 72 atoms; the film is strained by −1.5% and −1.5% in the plane and +1.6% along its normal", "values": {"electron_barrier_eV": 0.38, "hole_barrier_eV": 0.41, "work_of_separation_J_per_m2": 2.17, "shortest_distance_across_A": 2.38, "interface_dipole_eV": -0.41}, "standard_errors": {"electron_barrier_eV": 0.2, "hole_barrier_eV": 0.2, "interface_dipole_eV": 0.2}, "definitions": {"electron_barrier_eV": "The substrate's conduction edge less the Fermi level.", "hole_barrier_eV": "The Fermi level less the substrate's valence edge.", "work_of_separation_J_per_m2": "The energy to part the interface into two relaxed slabs, with the film still strained.", "shortest_distance_across_A": "The shortest distance between an atom of the substrate and one of the film.", "interface_dipole_eV": "How far joining raises the film's levels against the substrate's, from where a common vacuum level puts them.", "standard_errors": "Rough allowances for tied endings, a field in a slab, charge in r²SCAN's bands or a semimetal's gap on the k-mesh. They aren't statistical, and leave out the method's own error."}, "search": ["the learned potential PET-MAD, with D3's dispersion, relaxed 32 placings of 2 pairs of endings, and has a work of separation of 1.99 J/m² for this one", "Cu₂ZnGeSe₄ ends, before relaxing and in one cell of its face, in Cu, Se₂ at 1.3 Å, ZnGe at 2.8 Å (the cut goes through a plane of Cu₂, and leaves it partly filled, with Cu)", "Co₂MnAl ends, before relaxing and in one cell of its face, in Co₂, MnAl at 1.4 Å, Co₂ at 2.8 Å", "the potential has no spin, and was given Ni in place of Co and Cr in place of Mn", "in the search, magnetic Co₂MnAl kept its bulk's structure throughout"], "other_endings": ["in the same DFT with Co₂MnAl ending in MnAl, Co₂ at 1.4 Å, MnAl at 2.8 Å, which ranks 0.91 J/m² behind: electron barrier −0.08 eV, hole barrier 0.87 eV, dipole −0.46 eV and work of separation 1.37 J/m², with a bare work function of 3.85 eV for Co₂MnAl and Mn–Cu nearest across (its joined cell's furthest atom, of Cu, moved 0.18 Å; less sure, for charge in r²SCAN's own bands and a negative barrier)"], "bonding": "shortest distance across 2.38 Å (Co–Se, the film's atom first); contacts within 1.17 times their covalent radii and 0.7 Å of both atoms' shortest: Co–Se 19.4 per nm² at 2.38–2.64 Å, Co–Cu 12.9 per nm² at 2.46–2.62 Å, Mn–Se 3.2 per nm² at 2.70 Å", "magnetism": ["bulk Co₂MnAl is ferromagnetic, with 0.8 µB on Co and 2.9 µB on Mn and 4.1 µB for each formula unit, which came lowest from 10 collinear starts in VASP's r²SCAN before it was relaxed, by 54 meV for each magnetic atom; longer and non-collinear orders weren't tried, and the real crystal's may differ", "in our DFT code's spheres, which differ from VASP's, its magnetic atoms nearest the interface have 1.2 to 1.8 µB on Co, against 1.9 µB on Co at the bare face; inside the slab they have 2.8 µB on Mn and 0.8 to 0.9 µB on Co", "with spins started as in the bulk, the joined cell has 49.0 µB, and its parts 49.6"], "moments_of_the_structures_atoms_bohr_magnetons": [-0.0, -0.0, -0.0, -0.0, -0.0, -0.0, -0.0, -0.0, -0.0, -0.0, -0.0, -0.0, 0.0, -0.0, -0.0, -0.0, -0.0, -0.0, 0.0, -0.0, 0.0, 0.0, -0.0, -0.0, -0.0, 0.01, -0.0, 0.0, 0.01, 0.0, 0.02, 0.02, 3.61, -0.08, 1.12, 1.12, 2.82, -0.1, 0.87, 0.87, 2.81, -0.1, 0.86, 0.86, 2.85, -0.1, 1.0, 1.04, 2.85, -0.1, 1.72, 1.57, 3.61, -0.08, 1.12, 1.12, 2.82, -0.1, 0.88, 0.88, 2.81, -0.1, 0.85, 0.87, 2.81, -0.1, 1.04, 1.05, 3.28, -0.1, 1.81, 1.21], "structure": {"cell_A": [[5.562, 0.0, 0.0], [0.0, 5.562, 0.0], [0.0, 0.0, 48.0]], "symbols": "Cu Se Se Zn Ge Se Se Cu Cu Se Se Zn Ge Se Se Cu Cu Se Se Zn Ge Se Se Cu Cu Se Se Zn Ge Se Se Cu Mn Al Co Co Mn Al Co Co Mn Al Co Co Mn Al Co Co Mn Al Co Co Mn Al Co Co Mn Al Co Co Mn Al Co Co Mn Al Co Co Mn Al Co Co", "substrate_atoms": 32, "positions_from_the_learned_potential_A": [[2.78, 0.02, 6.62], [1.17, 4.06, 6.81], [4.4, 1.51, 6.81], [2.78, 2.78, 8.22], [5.56, 5.56, 8.28], [4.18, 4.2, 9.72], [1.37, 1.36, 9.72], [5.56, 2.78, 11.06], [2.78, 5.56, 11.06], [4.14, 1.42, 12.41], [1.42, 4.14, 12.41], [5.56, 5.56, 13.85], [2.78, 2.78, 13.85], [1.42, 1.42, 15.29], [4.14, 4.14, 15.29], [2.78, 5.56, 16.63], [5.56, 2.78, 16.63], [1.36, 4.2, 17.98], [4.2, 1.36, 17.98], [2.78, 2.78, 19.41], [5.56, 5.56, 19.41], [4.2, 4.2, 20.85], [1.36, 1.36, 20.85], [5.54, 2.75, 22.25], [2.7, 5.48, 22.17], [4.03, 1.38, 23.49], [1.41, 4.13, 23.62], [0.19, 0.29, 24.82], [3.12, 3.03, 25.09], [1.33, 1.83, 26.35], [4.5, 5.39, 27.12], [4.65, 2.78, 26.88], [1.76, 2.67, 41.38], [1.76, 5.45, 41.38], [0.37, 4.06, 39.94], [3.15, 4.06, 39.94], [1.76, 5.45, 38.51], [1.76, 2.67, 38.51], [3.15, 4.06, 37.07], [0.37, 4.06, 37.07], [1.76, 2.67, 35.64], [1.76, 5.45, 35.64], [0.37, 4.06, 34.21], [3.15, 4.06, 34.21], [1.76, 5.45, 32.77], [1.76, 2.67, 32.77], [3.15, 4.06, 31.34], [0.37, 4.06, 31.34], [1.76, 2.67, 29.9], [1.76, 5.45, 29.9], [0.37, 4.06, 28.47], [3.15, 4.06, 28.47], [4.54, 5.45, 41.38], [4.54, 2.67, 41.38], [3.15, 1.28, 39.94], [0.37, 1.28, 39.94], [4.54, 2.67, 38.51], [4.54, 5.45, 38.51], [0.37, 1.28, 37.07], [3.15, 1.28, 37.07], [4.54, 5.45, 35.64], [4.54, 2.67, 35.64], [3.15, 1.28, 34.21], [0.37, 1.28, 34.21], [4.54, 2.67, 32.77], [4.54, 5.45, 32.77], [0.37, 1.28, 31.34], [3.15, 1.28, 31.34], [4.54, 5.45, 29.9], [4.54, 2.67, 29.9], [3.15, 1.28, 28.47], [0.37, 1.28, 28.47]], "relaxed_positions_A": [[2.78, 0.02, 6.62], [1.17, 4.06, 6.81], [4.4, 1.51, 6.81], [2.78, 2.78, 8.22], [5.56, 5.56, 8.28], [4.18, 4.2, 9.72], [1.37, 1.36, 9.72], [5.56, 2.78, 11.06], [2.78, 5.56, 11.06], [4.14, 1.42, 12.41], [1.42, 4.14, 12.41], [5.56, 5.56, 13.85], [2.78, 2.78, 13.85], [1.42, 1.42, 15.29], [4.14, 4.14, 15.29], [2.78, 5.56, 16.63], [5.56, 2.78, 16.63], [1.36, 4.2, 17.98], [4.2, 1.36, 17.98], [2.78, 2.78, 19.41], [5.56, 5.56, 19.41], [4.2, 4.2, 20.85], [1.36, 1.36, 20.85], [5.52, 2.73, 22.24], [2.69, 5.49, 22.16], [4.04, 1.36, 23.52], [1.45, 4.08, 23.58], [0.25, 0.25, 24.74], [3.17, 3.05, 25.1], [1.37, 1.77, 26.29], [4.59, 5.38, 27.3], [4.72, 2.78, 26.98], [1.81, 2.66, 41.52], [1.81, 5.45, 41.52], [0.42, 4.06, 40.09], [3.2, 4.06, 40.09], [1.81, 5.45, 38.65], [1.81, 2.66, 38.65], [3.2, 4.06, 37.22], [0.42, 4.06, 37.22], [1.81, 2.66, 35.78], [1.81, 5.45, 35.78], [0.42, 4.06, 34.35], [3.2, 4.06, 34.35], [1.81, 5.45, 32.91], [1.81, 2.67, 32.92], [3.22, 4.05, 31.47], [0.41, 4.05, 31.46], [1.82, 2.66, 30.11], [1.82, 5.46, 30.07], [0.67, 4.03, 28.48], [3.09, 3.96, 28.48], [4.59, 5.45, 41.52], [4.59, 2.66, 41.52], [3.2, 1.27, 40.09], [0.42, 1.27, 40.09], [4.59, 2.66, 38.65], [4.59, 5.45, 38.65], [0.42, 1.27, 37.22], [3.2, 1.27, 37.22], [4.59, 5.45, 35.78], [4.59, 2.66, 35.78], [3.2, 1.27, 34.35], [0.42, 1.27, 34.35], [4.59, 2.67, 32.91], [4.6, 5.45, 32.91], [0.41, 1.28, 31.46], [3.21, 1.28, 31.48], [4.58, 5.45, 30.0], [4.59, 2.66, 29.98], [2.97, 1.39, 28.35], [0.48, 1.3, 28.52]], "largest_force_eV_per_A": 0.046}, "notes_on_the_results": {"known_limit": "Against measurements of liquid metals on crystals with a gap, this method's works of separation did worse than predicting no change. They are those of ideal, clean faces, and can be many times the measured ones, above all on diamond, SiC and nitrides. Our DFT code often warns that a k-mesh, which is shifted off Γ, lacks the crystal's symmetry. For 107 bulk crystals with that warning, the HSE06 gaps were within 0.1 eV of VASP's. Its effect on the slabs is untested. ", "warnings": ["Cu₂ZnGeSe₄'s bare levels, and so the dipole, are those of its partly filled plane, and may be far from a real surface's. So may the line-up, where the crystals hardly bond.", "The Fermi level has reached r²SCAN's own valence band, whose carriers hold it back, so the barriers are less sure. The edges are read just behind the relaxed atoms.", "The joined cell has rearranged, moving an atom of Se in Cu₂ZnGeSe₄ by 1.6 Å, and another search could end elsewhere."]}, "run_times": ["structure search with the learned potential PET-MAD and D3 (72 atoms): 126 s on 16 vCPUs (AMD EPYC).", "r²SCAN+rVV10 potentials and edges of a bulk crystal in our DFT code (8 atoms): 9 s on 16 vCPUs (Intel Xeon).", "HSE06 band edges of a bulk crystal in our DFT code (8 atoms): 12 s on 16 vCPUs (AMD EPYC).", "r²SCAN+rVV10 relaxation of a slab in our DFT code, 5 runs (32 to 72 atoms): 67 to 2,258 s each on 16 vCPUs (AMD EPYC).", "r²SCAN+rVV10 single point of a slab in our DFT code (72 atoms): 249 s on 60 vCPUs (AMD EPYC).", "r²SCAN+rVV10 single point of a slab in our DFT code, 4 runs (32 to 72 atoms): 61 to 1,001 s each on 16 vCPUs (AMD EPYC)."]}